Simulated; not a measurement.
{"subject": "Diffusion of Zr in place of Al, with one Al vacancy, along the Σ5 (310)[001] symmetric tilt boundary of IrAl (CsCl type)", "series": ["Vacancies, alone or with a guest, diffusing along the Σ5 (310)[001] symmetric tilt boundary of IrAl (CsCl type), in which the moving element changes", "Diffusion of Zr in place of Al, with one Al vacancy, along grain boundaries of IrAl (CsCl type), in which the boundary changes"], "method": "Plane-wave PAW r²SCAN, at a cutoff of 570 eV, with no spin–orbit coupling, zero-point energy, tunnelling or entropy. The periodic cell has 156 sites and one defect, 9.0 Å from its images. Its size is fixed, as are the atoms at its second boundary, 12.8 Å away. The perfect crystal's cell has 128 sites, and meshes that are about as dense. A learned potential proposed the defect's forms and the hops between them, some of several atoms at once, within about 4.5 Å of the boundary. An optimiser of ours then relaxed on r²SCAN's forces the forms that might be lowest, and the forms and saddles of the lowest routes, aiming at 0.03 eV/Å, on 4 k-points and with a Gaussian smearing of 0.25 eV. Those runs had no spin. It passed by those of the host's hops that the potential, corrected by the case's DFT results, put about 0.3 eV or more under their route's top. For some lesser hop it found only a path that stays under the route's top, and no saddle. Hops in which atoms pass from site to site in a ring round the cell, or that take an antisite about half its width from the rest of the defect, were left out. Each relaxed hop was traced from end to end, in steps that move no atom by more than about 1 Å, so a short one may have no points but its ends and its top. No frequencies were calculated. Each energy is a single point on 26 k-points, with a search for lower electronic states, extrapolated from a smearing of 0.15 eV. There the program solves a few k-points and interpolates to the rest, and the search's trials take a coarser mesh. The other methods are such single points on r²SCAN's deciding structures, on 26 k-points, scaled to their own volume of IrAl: PBEsol (330 eV, lengths × 0.9984) and RPBE (330 eV, lengths × 1.0128). Lengths, charges and moments are r²SCAN's. A route is a chain of hops that carries Zr on without end, at least partly along the named direction, and its migration barrier is its highest point over that defect's lowest form. A guest and its vacancy or extra atom travel together, within about half the cell's width, so routes on which they part are left out. Of the host's atoms only Al was sent from site to site, so forms and routes with antisites weren't sought, though any that turned up count. They could raise or lower the barrier. Each migration barrier counts from the lowest state in its own cell, so where the boundary binds the mover it can have a higher one than the crystal and still carry more.", "known_errors": "In random cases without a gap, a second search, twice as hard and on another potential, changed the easiest direction's value by 0.03 eV on average (2% of the mean value), and by over 0.1 eV in 4 of 32, and the other direction's by 0.02 eV on average (1% of the mean value), and by over 0.1 eV in 3 of 32. In tests, mostly of metals' grain boundaries, a new search in a cell of about twice the area changed the easiest direction's value by 0.15 eV on average (8% of the mean value), and by over 0.1 eV in 7 of 12, and the other direction's by 0.13 eV on average (6% of the mean value), and by over 0.1 eV in 3 of 11. One ordered boundary or interface at 0 K isn't a real one, which is more disordered and has many routes. Perfect IrAl is barely stable against vacancies, and in r²SCAN slightly unstable. ", "lab_check": "Too few measurements could be compared to pass or fail our migration barriers in conducting compounds. The mean error of r²SCAN was 1.56 eV for 3 loosely measured activation energies of guests in films of TiN (205% of their size, with all of ours too high). Such measurements disagree widely, and a film may have open gaps between its grains.", "clean_boundary": {"method": "r²SCAN", "crystal": "CsCl type", "sigma": 5, "disorientation_deg": 36.87, "energy_J_m2": 1.369, "excess_volume_A": 0.5, "work_of_separation_J_m2": 3.67, "roomiest_hole_radius_A": 2.25, "roomiest_hole_radius_in_the_bulk_A": 1.67, "repeat_in_coincidence_cells": 1, "found_by": "A search of 1,011 trials on interatomic potentials, ranked by the learned PET-MAD, varied the grains' slide, the boundary's number of atoms and its repeat, at the crystal's composition. r²SCAN relaxed the lowest candidates, and this is the lowest of those that ended soundly, or the simplest that ties with it."}, "doubts": ["Some of these results are doubtful; see the notes after them."], "in_the_perfect_crystal": [{"defect": "Zr in place of Al, with one Al vacancy", "searched": {"PET-MAD": {"starts": 20, "forms": 4, "paths": 3}, "r²SCAN": {"forms": 4, "paths": 1}}, "forms": [{"form": "A", "Zr": {"neighbours_A": {"Ir": [2.65, 2.66, 2.66, 2.66, 2.67, 2.68, 2.68, 2.7], "Al": [3.01, 3.01, 3.01, 3.05, 3.05, 3.05]}, "next_atom_beyond_those_A": 4.22, "Voronoi_volume_A3": 14.4, "from_the_nearest_Al_site_A": 0.04, "Bader_charge_e": 1.79}, "emptiest_Al_site_before_it_was_emptied": {"neighbours_A": {"Ir": [2.59, 2.59, 2.59, 2.59, 2.59, 2.59, 2.59, 2.59], "Al": [2.99, 2.99, 2.99, 2.99, 2.99, 2.99]}, "next_atom_beyond_those_A": 4.23, "Voronoi_volume_A3": 13.4}, "nearest_atom_to_that_site_now_A": 2.49, "Zr_to_that_A": 5.14, "over_the_lowest_form_eV": {"r²SCAN": 0.0}}, {"form": "B", "Zr": {"neighbours_A": {"Ir": [2.63, 2.63, 2.63, 2.63, 2.7, 2.7, 2.7, 2.7], "Al": [3.01, 3.01, 3.01, 3.01, 3.09]}, "next_atom_beyond_those_A": 4.15, "Voronoi_volume_A3": 14.8, "from_the_nearest_Al_site_A": 0.08, "Bader_charge_e": 1.77}, "emptiest_Al_site_before_it_was_emptied": {"neighbours_A": {"Ir": [2.59, 2.59, 2.59, 2.59, 2.59, 2.59, 2.59, 2.59], "Al": [2.99, 2.99, 2.99, 2.99, 2.99, 2.99]}, "next_atom_beyond_those_A": 4.23, "Voronoi_volume_A3": 13.4}, "nearest_atom_to_that_site_now_A": 2.6, "Zr_to_that_A": 2.91, "over_the_lowest_form_eV": {"r²SCAN": 0.03}}, {"form": "C", "Zr": {"neighbours_A": {"Ir": [2.65, 2.65, 2.66, 2.67, 2.67, 2.67, 2.68, 2.68], "Al": [3.01, 3.01, 3.01, 3.01, 3.04, 3.04]}, "next_atom_beyond_those_A": 4.23, "Voronoi_volume_A3": 14.3, "from_the_nearest_Al_site_A": 0.03, "Bader_charge_e": 1.78}, "emptiest_Al_site_before_it_was_emptied": {"neighbours_A": {"Ir": [2.59, 2.59, 2.59, 2.59, 2.59, 2.59, 2.59, 2.59], "Al": [2.99, 2.99, 2.99, 2.99, 2.99, 2.99]}, "next_atom_beyond_those_A": 4.23, "Voronoi_volume_A3": 13.4}, "nearest_atom_to_that_site_now_A": 2.57, "Zr_to_that_A": 4.21, "over_the_lowest_form_eV": {"r²SCAN": 0.07}}], "main_hops": [{"hop": 1, "between_forms": ["B", "B"], "atoms_that_move_A": [["Zr", 2.83]], "Zr_at_the_top": {"neighbours_A": {"Ir": [2.46, 2.46, 2.46, 2.46]}, "next_atom_beyond_those_A": 3.3, "Voronoi_volume_A3": 18.7, "Bader_charge_e": 1.75}, "top_over_its_two_ends_eV": {"r²SCAN": [3.31, 3.31]}, "top_over_the_lowest_form_eV": {"r²SCAN": 3.34}}], "lowest_route_in_any_direction": {"hops_in_a_repeat": 5, "repeat_A": 2.99, "highest_hop": 1, "migration_barrier_eV": {"r²SCAN": 3.34, "PBEsol": 3.28, "RPBE": 3.02}}}], "at_the_boundary": [{"defect": "Zr in place of Al, with one Al vacancy", "searched": {"PET-MAD": {"starts": 91, "forms": 80, "paths": 139}, "r²SCAN": {"forms": 15, "paths": 8, "further_tops_looked_at": 1}}, "forms": [{"form": "A", "Zr": {"height_A": 0.01, "neighbours_A": {"Ir": [2.71, 2.71, 2.99, 2.99, 2.99, 3.0], "Al": [2.87, 3.24, 3.24, 3.24, 3.25]}, "next_atom_beyond_those_A": 3.55, "Voronoi_volume_A3": 19.9, "from_the_nearest_Al_site_A": 1.31, "Bader_charge_e": 1.88}, "emptiest_Al_site_before_it_was_emptied": {"height_A": 1.3, "neighbours_A": {"Ir": [2.52, 2.52, 2.55, 2.55, 2.64, 2.64], "Al": [2.6, 2.88, 2.92, 2.99, 2.99, 3.11]}, "next_atom_beyond_those_A": 3.96, "Voronoi_volume_A3": 14.5}, "nearest_atom_to_that_site_now_A": 1.32, "Zr_to_that_A": 1.32, "over_the_lowest_form_eV": {"r²SCAN": 0.0}}, {"form": "B", "Zr": {"height_A": 1.09, "neighbours_A": {"Ir": [2.59, 2.64, 2.68, 2.76, 2.8, 2.87], "Al": [2.6, 3.01, 3.04, 3.08, 3.23]}, "next_atom_beyond_those_A": 3.51, "Voronoi_volume_A3": 17.2, "from_the_nearest_Al_site_A": 0.31, "Bader_charge_e": 1.69}, "emptiest_Al_site_before_it_was_emptied": {"height_A": 1.3, "neighbours_A": {"Ir": [2.52, 2.52, 2.55, 2.55, 2.64, 2.64], "Al": [2.6, 2.88, 2.92, 2.99, 2.99, 3.11]}, "next_atom_beyond_those_A": 3.96, "Voronoi_volume_A3": 14.5}, "nearest_atom_to_that_site_now_A": 2.26, "Zr_to_that_A": 2.85, "over_the_lowest_form_eV": {"r²SCAN": 2.1}}, {"form": "C", "Zr": {"height_A": 1.89, "neighbours_A": {"Ir": [2.58, 2.74, 2.79, 2.8, 2.89, 2.93, 2.94, 2.95], "Al": [3.06, 3.16, 3.19, 3.38]}, "next_atom_beyond_those_A": 3.76, "Voronoi_volume_A3": 19.0, "from_the_nearest_Al_site_A": 0.32, "Bader_charge_e": 1.83}, "antisites": ["Ir on Al, 4.3 Å from the empty site"], "atoms_between_sites": ["Al"], "element_of_the_empty_site": "Al", "emptiest_Al_site_before_it_was_emptied": {"height_A": 3.09, "neighbours_A": {"Ir": [2.49, 2.49, 2.6, 2.6, 2.61, 2.61, 2.63, 2.63]}, "next_atom_beyond_those_A": 2.96, "Voronoi_volume_A3": 13.4}, "nearest_atom_to_that_site_now_A": 2.5, "Zr_to_that_A": 2.82, "host_atoms_well_off_their_sites": 2, "over_the_lowest_form_eV": {"r²SCAN": 4.73}}, {"form": "D", "Zr": {"height_A": 2.78, "neighbours_A": {"Ir": [2.51, 2.68, 2.72, 2.73, 2.82, 2.88, 2.94], "Al": [2.92, 3.09, 3.1, 3.21, 3.23]}, "next_atom_beyond_those_A": 3.73, "Voronoi_volume_A3": 18.2, "from_the_nearest_Al_site_A": 0.4, "Bader_charge_e": 1.8}, "antisites": ["Ir on Al, 3.0 Å from the empty site"], "atoms_between_sites": ["Al"], "element_of_the_empty_site": "Al", "emptiest_Al_site_before_it_was_emptied": {"height_A": 1.96, "neighbours_A": {"Ir": [2.53, 2.53, 2.66, 2.66, 2.7, 2.7, 2.72, 2.72], "Al": [2.92, 2.99, 2.99, 3.02, 3.18]}, "next_atom_beyond_those_A": 3.91, "Voronoi_volume_A3": 14.6}, "nearest_atom_to_that_site_now_A": 2.64, "Zr_to_that_A": 2.72, "host_atoms_well_off_their_sites": 2, "over_the_lowest_form_eV": {"r²SCAN": 5.63}}], "main_hops": [{"hop": 1, "between_forms": ["B", "B"], "atoms_that_move_A": [["Zr", 2.68]], "Zr_at_the_top": {"height_A": 0.99, "neighbours_A": {"Ir": [2.48, 2.5, 2.57], "Al": [2.81, 2.81]}, "next_atom_beyond_those_A": 3.24, "Voronoi_volume_A3": 19.5, "Bader_charge_e": 1.67}, "top_over_its_two_ends_eV": {"r²SCAN": [1.33, 1.33]}, "top_over_the_lowest_form_eV": {"r²SCAN": 3.44}}, {"hop": 2, "between_forms": ["C", "D"], "atoms_that_move_A": [["Zr", 2.5]], "Zr_at_the_top": {"height_A": 1.82, "neighbours_A": {"Ir": [2.45, 2.68, 2.88, 3.1, 3.15, 3.2], "Al": [2.88, 2.93, 2.99]}, "next_atom_beyond_those_A": 3.56, "Voronoi_volume_A3": 21.3, "Bader_charge_e": 1.78}, "top_over_its_two_ends_eV": {"r²SCAN": [1.17, 0.27]}, "top_over_the_lowest_form_eV": {"r²SCAN": 5.9}}], "lowest_route_along_[001]": {"hops_in_a_repeat": 5, "repeat_A": {"[001]": 2.99, "[1-30]": 0.0}, "highest_hop": 1, "migration_barrier_eV": {"r²SCAN": 3.44, "PBEsol": 3.3, "RPBE": 3.02}}, "lowest_route_along_[1-30]": {"hops_in_a_repeat": 29, "repeat_A": {"[001]": 0.0, "[1-30]": 9.47}, "highest_hop": 2, "migration_barrier_eV": {"r²SCAN": 5.9, "PBEsol": 5.78, "RPBE": 5.24}}}], "result": {"in the perfect crystal": {"migration_barrier_eV": {"r²SCAN": 3.34, "PBEsol": 3.28, "RPBE": 3.02}}, "along [001]": {"migration_barrier_eV": {"r²SCAN": 3.44, "PBEsol": 3.3, "RPBE": 3.02}}, "along [1-30]": {"migration_barrier_eV": {"r²SCAN": 5.9, "PBEsol": 5.78, "RPBE": 5.24}}, "segregation_energy_eV_negative_if_bound": {"r²SCAN": -2.21, "PBEsol": -2.1, "RPBE": -1.86}, "easiest_direction_less_the_perfect_crystal_eV": {"r²SCAN": 0.1, "PBEsol": 0.02, "RPBE": 0.0}, "with_the_segregation_energy_counted": {"about": "That difference plus the segregation energy is the change in the activation energy of the flux that this defect carries, while it's dilute and in equilibrium with the perfect crystal. A strongly bound one soon fills its sites, and then gains less. Another defect may carry more."}, "log10_rates": {"about": "The common logarithm of (kT/h) exp(−E/kT), per second, with that migration barrier as E. The prefactor is assumed, and entropies and correlation are left out, so it may be off by a few powers of ten. It's for a defect that is already there.", "at_100_C": {"easiest direction": {"r²SCAN": -33.6, "PBEsol": -31.7, "RPBE": -27.9, "spread": 5.7}, "perfect crystal": {"r²SCAN": -32.2, "PBEsol": -31.4, "RPBE": -27.9, "spread": 4.3}}, "at_400_C": {"easiest direction": {"r²SCAN": -12.6, "PBEsol": -11.6, "RPBE": -9.5, "spread": 3.1}, "perfect crystal": {"r²SCAN": -11.9, "PBEsol": -11.4, "RPBE": -9.5, "spread": 2.4}}}}, "structures": {"of": "Zr in place of Al, with one Al vacancy, at the boundary, relaxed in r²SCAN", "cell_A": [[8.9808, 0.0, 0.0], [0.0, 9.4666, 0.0], [0.0, 0.0, 25.6128]], "boundary_at_z_A": 12.81, "symbols": "Ir Ir Ir Ir Ir Ir Ir Ir Ir Al Al Al Al Al Al Al Al Al Al Al Al Al Al Al Ir Ir Ir Ir Ir Ir Ir Ir Ir Ir Ir Ir Ir Ir Ir Ir Ir Ir Ir Ir Ir Ir Ir Ir Ir Ir Ir Ir Ir Ir Ir Ir Ir Ir Ir Ir Ir Ir Ir Ir Ir Ir Ir Ir Ir Ir Ir Ir Ir Ir Ir Ir Ir Ir Ir Ir Ir Ir Ir Ir Ir Ir Ir Ir Ir Ir Ir Ir Ir Al Al Al Al Al Al Al Al Al Al Al Al Al Al Al Al Al Al Al Al Al Al Al Al Al Al Al Al Al Al Al Al Al Al Al Al Al Al Al Al Al Al Al Al Al Al Al Al Al Al Al Al Al Al Al Al Al Al Al Al Al Zr", "lowest_form_A": [[0.0, 9.08, 0.0], [0.0, 6.04, 1.29], [0.0, 6.04, 24.32], [2.99, 9.08, 0.0], [2.99, 6.04, 1.29], [2.99, 6.04, 24.32], [5.99, 9.08, 0.0], [5.99, 6.04, 1.29], [5.99, 6.04, 24.32], [1.5, 4.19, 0.0], [1.5, 1.36, 1.3], [1.5, 7.98, 1.96], [1.5, 7.98, 23.66], [1.5, 1.36, 24.31], [4.49, 4.19, 0.0], [4.49, 1.36, 1.3], [4.49, 7.98, 1.96], [4.49, 7.98, 23.66], [4.49, 1.36, 24.31], [7.48, 4.19, 0.0], [7.48, 1.36, 1.3], [7.48, 7.98, 1.96], [7.48, 7.98, 23.66], [7.48, 1.36, 24.31], [0.0, 3.26, 2.1], [0.0, 0.4, 3.09], [0.0, 7.09, 4.06], [-0.0, 4.25, 5.01], [0.0, 1.41, 5.92], [0.01, 8.06, 6.93], [0.0, 5.23, 7.84], [0.0, 2.38, 8.76], [0.03, 9.06, 9.78], [0.02, 6.22, 10.81], [-0.01, 3.38, 11.5], [-0.07, 0.64, 12.81], [-0.01, 3.38, 14.11], [0.03, 6.22, 14.8], [0.03, 9.06, 15.83], [0.01, 2.39, 16.85], [0.01, 5.24, 17.77], [0.01, 8.06, 18.68], [0.0, 1.41, 19.69], [-0.0, 4.25, 20.6], [0.0, 7.09, 21.55], [-0.0, 0.39, 22.52], [0.0, 3.26, 23.51], [2.99, 3.26, 2.1], [3.0, 0.4, 3.09], [2.99, 7.09, 4.06], [3.0, 4.25, 5.01], [2.99, 1.41, 5.92], [2.99, 8.06, 6.93], [2.99, 5.23, 7.84], [2.99, 2.38, 8.76], [2.96, 9.06, 9.78], [2.97, 6.22, 10.81], [3.01, 3.38, 11.5], [3.07, 0.64, 12.81], [3.01, 3.38, 14.11], [2.97, 6.22, 14.8], [2.96, 9.06, 15.83], [2.99, 2.39, 16.85], [2.99, 5.24, 17.77], [2.99, 8.06, 18.68], [2.99, 1.41, 19.69], [2.99, 4.25, 20.6], [2.99, 7.09, 21.55], [2.99, 0.39, 22.52], [2.99, 3.26, 23.51], [5.99, 3.26, 2.1], [5.99, 0.4, 3.09], [5.99, 7.09, 4.06], [5.99, 4.25, 5.01], [5.99, 1.41, 5.93], [5.99, 8.06, 6.94], [5.99, 5.23, 7.84], [5.99, 2.38, 8.77], [5.99, 9.06, 9.75], [5.99, 6.21, 10.74], [5.99, 3.42, 11.53], [5.99, 0.41, 12.81], [5.99, 3.42, 14.09], [5.99, 6.21, 14.87], [5.99, 9.06, 15.86], [5.99, 2.38, 16.85], [5.99, 5.23, 17.78], [5.99, 8.06, 18.67], [5.99, 1.41, 19.68], [5.99, 4.25, 20.6], [5.99, 7.09, 21.55], [5.99, 0.39, 22.52], [5.99, 3.26, 23.51], [1.5, 5.18, 3.1], [1.5, 2.36, 4.01], [1.5, 8.96, 5.0], [1.5, 6.16, 5.94], [1.5, 3.31, 6.9], [1.5, 0.5, 7.86], [1.5, 7.12, 8.91], [1.5, 4.31, 9.75], [1.5, 1.44, 10.85], [1.5, 5.03, 12.81], [1.5, 1.44, 14.76], [1.5, 4.31, 15.86], [1.5, 7.12, 16.7], [1.5, 0.51, 17.75], [1.5, 3.32, 18.71], [1.5, 6.16, 19.68], [1.5, 8.96, 20.61], [1.5, 2.36, 21.6], [1.5, 5.18, 22.52], [4.49, 5.18, 3.1], [4.49, 2.36, 4.01], [4.49, 8.96, 5.01], [4.49, 6.17, 5.94], [4.49, 3.31, 6.91], [4.47, 0.5, 7.87], [4.46, 7.11, 8.86], [4.48, 4.32, 9.75], [4.51, 1.48, 10.8], [4.47, 8.14, 11.52], [4.46, 5.26, 12.81], [4.47, 8.14, 14.09], [4.51, 1.48, 14.81], [4.48, 4.32, 15.86], [4.46, 7.11, 16.75], [4.47, 0.5, 17.74], [4.49, 3.32, 18.7], [4.49, 6.17, 19.67], [4.49, 8.96, 20.6], [4.49, 2.36, 21.6], [4.49, 5.18, 22.52], [7.48, 5.18, 3.1], [7.48, 2.36, 4.01], [7.48, 8.96, 5.01], [7.48, 6.17, 5.94], [7.49, 3.31, 6.91], [7.51, 0.5, 7.87], [7.51, 7.11, 8.86], [7.5, 4.32, 9.75], [7.47, 1.48, 10.8], [7.51, 8.14, 11.52], [7.52, 5.26, 12.81], [7.51, 8.14, 14.09], [7.47, 1.48, 14.81], [7.5, 4.32, 15.86], [7.51, 7.11, 16.75], [7.51, 0.5, 17.74], [7.49, 3.32, 18.7], [7.48, 6.17, 19.67], [7.48, 8.96, 20.6], [7.48, 2.36, 21.6], [7.48, 5.18, 22.52], [1.5, 7.9, 12.8]], "top_of_the_easiest_route_A": [[0.0, 9.08, 0.0], [0.0, 6.04, 1.29], [0.0, 6.04, 24.32], [2.99, 9.08, 0.0], [2.99, 6.04, 1.29], [2.99, 6.04, 24.32], [5.99, 9.08, 0.0], [5.99, 6.04, 1.29], [5.99, 6.04, 24.32], [1.5, 4.19, 0.0], [1.5, 1.36, 1.3], [1.5, 7.98, 1.96], [1.5, 7.98, 23.66], [1.5, 1.36, 24.31], [4.49, 4.19, 0.0], [4.49, 1.36, 1.3], [4.49, 7.98, 1.96], [4.49, 7.98, 23.66], [4.49, 1.36, 24.31], [7.48, 4.19, 0.0], [7.48, 1.36, 1.3], [7.48, 7.98, 1.96], [7.48, 7.98, 23.66], [7.48, 1.36, 24.31], [0.0, 3.25, 2.09], [-0.0, 0.37, 3.08], [-0.0, 7.06, 4.04], [-0.0, 4.2, 4.99], [-0.01, 1.36, 5.9], [-0.0, 7.99, 6.9], [-0.0, 5.17, 7.8], [-0.01, 2.3, 8.76], [0.04, 8.98, 9.76], [0.02, 6.11, 10.73], [0.0, 3.32, 11.52], [-0.01, 0.55, 12.89], [-0.0, 3.51, 14.1], [-0.01, 6.3, 14.89], [-0.02, 9.16, 15.94], [-0.0, 2.47, 16.88], [0.01, 5.3, 17.8], [0.0, 8.12, 18.71], [0.0, 1.47, 19.72], [0.0, 4.29, 20.62], [0.0, 7.13, 21.57], [0.0, 0.42, 22.53], [0.0, 3.27, 23.53], [2.99, 3.25, 2.09], [2.99, 0.38, 3.08], [2.99, 7.06, 4.02], [2.99, 4.2, 4.98], [2.99, 1.36, 5.89], [3.0, 7.98, 6.84], [3.0, 5.15, 7.77], [3.0, 2.3, 8.73], [3.0, 9.0, 9.51], [3.0, 5.9, 10.57], [3.0, 3.25, 11.51], [2.99, 0.79, 13.13], [3.0, 3.53, 14.12], [3.0, 6.42, 14.7], [3.0, 9.17, 15.92], [3.0, 2.49, 16.88], [3.0, 5.32, 17.77], [2.99, 8.12, 18.71], [2.99, 1.47, 19.72], [2.99, 4.3, 20.62], [2.99, 7.13, 21.56], [2.99, 0.42, 22.53], [3.0, 3.27, 23.53], [5.99, 3.25, 2.09], [5.99, 0.37, 3.08], [5.99, 7.06, 4.04], [5.99, 4.2, 4.99], [6.0, 1.36, 5.9], [5.99, 7.99, 6.9], [6.0, 5.16, 7.8], [6.0, 2.3, 8.76], [5.95, 8.98, 9.76], [5.98, 6.11, 10.73], [5.99, 3.32, 11.52], [6.0, 0.55, 12.89], [5.99, 3.51, 14.1], [6.0, 6.3, 14.89], [6.01, 9.16, 15.94], [5.99, 2.47, 16.88], [5.98, 5.3, 17.8], [5.98, 8.12, 18.71], [5.99, 1.47, 19.72], [5.99, 4.29, 20.62], [5.99, 7.13, 21.57], [5.99, 0.42, 22.53], [5.99, 3.27, 23.53], [1.5, 5.16, 3.08], [1.5, 2.33, 4.0], [1.5, 8.91, 4.98], [1.5, 6.11, 5.91], [1.5, 3.25, 6.89], [1.45, 0.45, 7.78], [1.48, 7.04, 8.84], [1.46, 4.14, 9.7], [1.53, 1.31, 10.88], [1.51, 5.24, 12.74], [1.38, 8.3, 14.1], [1.44, 1.62, 14.9], [1.51, 4.43, 15.87], [1.52, 7.19, 16.76], [1.51, 0.59, 17.81], [1.5, 3.39, 18.73], [1.5, 6.22, 19.69], [1.5, 9.0, 20.63], [1.5, 2.4, 21.62], [1.5, 5.2, 22.53], [4.49, 5.16, 3.08], [4.49, 2.33, 4.0], [4.49, 8.91, 4.98], [4.49, 6.11, 5.91], [4.49, 3.25, 6.89], [4.54, 0.45, 7.78], [4.5, 7.04, 8.84], [4.53, 4.14, 9.7], [4.46, 1.31, 10.88], [4.48, 5.24, 12.74], [4.61, 8.3, 14.1], [4.54, 1.62, 14.9], [4.48, 4.43, 15.87], [4.47, 7.19, 16.76], [4.48, 0.59, 17.81], [4.49, 3.39, 18.73], [4.49, 6.22, 19.69], [4.49, 9.0, 20.63], [4.49, 2.4, 21.62], [4.49, 5.2, 22.53], [7.48, 5.16, 3.08], [7.48, 2.33, 3.99], [7.48, 8.91, 4.99], [7.48, 6.11, 5.92], [7.48, 3.25, 6.9], [7.48, 0.4, 7.9], [7.48, 7.05, 8.85], [7.49, 4.26, 9.76], [7.48, 1.39, 10.82], [7.49, 8.08, 11.52], [7.49, 5.28, 12.76], [7.48, 8.23, 14.1], [7.48, 1.58, 14.78], [7.48, 4.39, 15.89], [7.48, 7.17, 16.8], [7.48, 0.59, 17.83], [7.48, 3.39, 18.74], [7.48, 6.22, 19.69], [7.48, 9.0, 20.63], [7.48, 2.4, 21.62], [7.48, 5.2, 22.53], [2.99, 8.04, 11.81]]}, "notes_on_the_results": {"doubts": ["For Zr in place of Al, with one Al vacancy, at the boundary: its route along [1-30] passes a form with an atom on another element's site, and such routes weren't sought systematically."]}, "run_times": ["search for forms and paths on the learned potential PET-MAD (155 atoms): 1,544 s on 16 vCPUs (AMD EPYC).", "force constants on the learned potential PET-MAD, from which DFT's optimiser starts, 7 runs (155 atoms): 35 to 145 s each on 8 vCPUs (AMD EPYC, Intel Xeon).", "r²SCAN relaxations of forms, paths and saddles in the DFT code, 7 runs (155 atoms): 26 to 199 s each on one H100.", "search for forms and paths on the learned potential PET-MAD, 7 runs (127 to 155 atoms): 3 to 137 s each on 8 vCPUs (AMD EPYC, Intel Xeon).", "r²SCAN single point, with a search for lower electronic states, in the DFT code, 10 runs (127 to 155 atoms): 36 to 51 s each on one H100.", "PBEsol stresses of the perfect crystal, for its lattice, in the DFT code (2 atoms): 8 s on 16 vCPUs (AMD EPYC).", "PBEsol single point, with a search for lower electronic states, in the DFT code, 6 runs (127 to 155 atoms): 18 to 25 s each on one H100.", "RPBE stresses of the perfect crystal, for its lattice, in the DFT code (2 atoms): 8 s on 16 vCPUs (AMD EPYC).", "RPBE single point, with a search for lower electronic states, in the DFT code, 6 runs (127 to 155 atoms): 18 to 34 s each on one H100.", "r²SCAN single point, with a search for lower electronic states, in the DFT code, 2 runs (128 to 156 atoms): 322 to 903 s each on 16 vCPUs (AMD EPYC).", "PBEsol single point, with a search for lower electronic states, in the DFT code (156 atoms): 20 s on one H200.", "RPBE single point, with a search for lower electronic states, in the DFT code (156 atoms): 16 s on one H200.", "r²SCAN relaxations of forms, paths and saddles in the DFT code, 4 runs (127 atoms): 238 to 841 s each on 8 vCPUs (AMD EPYC 9755).", "PBEsol single point, with a search for lower electronic states, in the DFT code (128 atoms): 93 s on 16 vCPUs (AMD EPYC).", "RPBE single point, with a search for lower electronic states, in the DFT code (128 atoms): 83 s on 16 vCPUs (AMD EPYC)."]}